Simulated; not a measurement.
{"formula": "ScHfIr6", "space_group": "P4/mmm", "property": "Bader charges", "method": {"name": "r²SCAN, with Bader's analysis of the density", "program": "our DFT code", "known_error": "In our tests on over 100 crystals, our DFT code's and VASP's mean charges of an element differed by 0.01 e in the median, and by about 0.3 e at most, in perchlorates, where our DFT code's match a calculation with all the electrons."}, "notes": ["A Bader charge is not an oxidation state: in a salt it's usually smaller, and in an alloy it also counts how the atoms share the space.", "Our own script averages the atoms' charges, and gives any maximum of the density on a bond between two like atoms of a non-metal or metalloid to those atoms.", "Electrons between the atoms, as in an electride, count as an atom's unless the density has a maximum there.", "The values leave out spin–orbit coupling."], "values": {"mean_charges_e": {"Sc": 1.64, "Hf": 1.9, "Ir": -0.59}, "mean_basin_volumes_Å3": {"Sc": 8.7, "Hf": 10.8, "Ir": 17.0}}, "structure": {"cell": {"a": 5.56, "c": 3.929}, "sites": [["Sc", "1a", 0, 0, 0], ["Hf", "1c", 0.5, 0.5, 0], ["Ir", "2f", 0, 0.5, 0], ["Ir", "4k", 0.2491, 0.2491, 0.5]], "relaxed_in": "r²SCAN", "starting_structure": "a guess, made by putting other elements into another crystal's structure, and relaxing or resizing it with learned potentials"}, "ground_state": {"method": "r²SCAN", "program": "our DFT code", "energy_above_hull_meV_per_atom": 8, "magnetic_order": "none"}, "run_times": {"this_property": ["Our DFT code, r²SCAN single point with Bader charges (8 atoms, 784 k-points): 26 s on 4 vCPUs (AMD EPYC)."]}}